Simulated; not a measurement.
{"property": "local vibrational modes of a defect", "host": "hafnon, HfSiO₄", "formula": "HfSiO4", "defect": "N on a site of O paired with Si on a site of Hf", "symbol": "N_O–Si_Hf", "charge": "0", "space_group_of_the_host": "I4_1/amd", "series": ["Local modes of N on a site of O paired with another defect, in hafnon, HfSiO₄", "Local modes of N_O–Si_Hf in hafnon, HfSiO₄, by charge", "Local modes of N_O–Si_Hf(0) across hosts"], "method": "Every value is calculated by DFT, and not measured, in the plane-wave PAW program VASP 6.6.1, and is in the meta-GGA r²SCAN unless it's under another method's name. The cell has 180 sites, on the lattice of r²SCAN in our DFT code, with one mean-value k-point, a cutoff of 500 eV and the PAW files Hf_sv_GW, N_GW_new, O_GW_new and Si. Each run began with a rough one in PBEsol. The form and spin that it starts from were the lowest at this charge in HSE06, in a search of many sites, shapes and spins in our DFT code, on an earlier build, in which this charge is stable for some Fermi levels. That leaves out states whose carrier spreads into the host's bands. Such a search misses a lower form in about 4% of cases. r²SCAN relaxed that start, and moved each light atom (Si#1 and N#2) by ±0.02 Å along three axes. The other force constants began as the perfect supercell's in r²SCAN, with guessed springs for new bonds. Those that a local mode needs were then calculated, by further moves along it, until at least 95% of it lay along calculated moves. That analysis is by our own code. To compare methods, the GGAs PBEsol and RPBE were each set to relax the defect in that cell, and to move it there along the highest of those modes, up to three (only the highest of a degenerate set), allowing for a small change in their shape. All keep that one lattice. Each method's own would change its values. There is no dispersion term, spin–orbit coupling, temperature or zero-point expansion of the lattice.", "lab_check": "For modes of heavier atoms, r²SCAN passed a check against 45 measured lines in semiconductors, with none in an oxide. It found no mode for one. Its harmonic values of the rest were 2.0% off on average and 9% at worst, and its changes between defects in one host were 8% off, with the right sign in 269 of the 270 that were over 3%. HSE06 was about 2% off, and PBEsol and RPBE 3 to 4% too low. Over both H and heavier atoms, 45 isotope shifts were 4.6% off. Most of the measured lines were read in abstracts, reviews and tables, and no mode in a gap of the host's bands was among them.", "known_error": "Most defects' modes in such crystals differ by under 3% between this cell and a smaller one. But among those for which the smaller was given up, as here, they differed by up to 15%, and no cell larger than this one was tried. Harder PAW files at 950 eV changed 115 defects' modes by 0.5% on average and 7% at most. Moving every atom changed three defects' by at most 0.2%. A mode near a band's edge can count as local in one cell and not in another, and one can be missed if it's weakly localised, above all in a gap, or if it lies mostly on a displaced neighbour. Under 1,000 cm⁻¹ HSE06's values, which come from its forces, are now and then rough. ", "definitions": "A local mode here lies outside the perfect crystal's phonon bands (over 1% above their top, or in a gap and 2.5% clear of them), and has at least 30% of its kinetic energy on the light atoms and their neighbours. The defect's other atoms may have modes of their own, which are given apart, and only where they were calculated and lie over 2% above the bands. The point group is that of the atoms within about 3 Å of the defect, to 0.05 Å. Modes that it makes degenerate are given as one, at their mean, since the cell's shape and its k-points can split them, and can lower the point group too. Wavenumbers are harmonic unless they're called anharmonic, and are for each element's commonest isotope. Whether a mode shows in infrared absorption or Raman scattering isn't calculated. A light atom's force constants and own wavenumbers are with every other atom held, along its three principal axes, and aren't lines of a spectrum. Its quartiles are those of the wavenumbers among which its kinetic energy along that axis is shared once all atoms move. Inside the host's bands these are rough, since they rest mostly on the perfect crystal's force constants, and are no sharp lines. A small v is a vacancy.", "notes": ["In the search this charge was stable over less than 0.15 eV of Fermi levels in HSE06, so it may not occur in equilibrium.", "A smaller cell, of 96 sites, was tried first and given up. A light atom's bond came out 6.3% off the search's.", "In a cell of 96 sites with one k-point its structure, its electrons or its highest mode changed, so the methods aren't compared there, and HSE06 wasn't run.", "Its values may then still depend on the cell's size and the k-points."], "structure_in_r²SCAN": {"shape": "One Si lies 0.49 Å from an 8-fold site of Hf, with 5 O at 1.81 to 2.01 Å, 1 N at 1.92 Å and 1 Si at 2.62 Å. One N lies 0.34 Å from a 3-fold site of O, with 2 Si at 1.77 to 1.92 Å and 1 Hf at 2.41 Å. Those two atoms are 1.92 Å apart.", "point_group": "Cs", "atoms_Å": {"Si#1": "0.000 0.000 0.000", "N#2": "0.001 -1.727 -0.843", "Si#3": "0.003 -3.088 -1.981", "O#4": "1.808 0.008 -0.019", "O#5": "-1.809 0.011 -0.020", "O#6": "-0.001 1.170 1.444", "O#7": "0.001 -1.148 1.498", "O#8": "0.000 1.829 -0.841", "Hf#9": "0.007 -3.247 1.023", "Si#10": "-0.001 0.027 2.617", "Si#11": "-0.002 3.068 -1.944", "O#12": "-1.218 0.039 3.653", "O#13": "1.216 0.034 3.654"}, "largest_force_left_eV/Å": 0.009}, "electrons_in_r²SCAN": {"net_spin_μB": 1, "moments_in_the_atoms'_spheres_μB": {"N#2": 0.64}, "least_gap_within_one_spin_at_the_k_point_eV": 1.99, "energies_of_other_net_spins_above_it_unrelaxed_eV": {"3 μB": 5.62}}, "top_of_the_host's_phonon_bands_in_r²SCAN": "1117 cm⁻¹, from the force constants of a perfect cell of 180 sites. Those lack the long-range field of the longest longitudinal optical waves, which may lie higher, or in a gap. Without that field a gap among the optical bands can also close, and a mode in it then isn't listed.", "local_modes": [{"r²SCAN_wavenumber_cm⁻¹": 811, "degeneracy": 1, "lies": "in the gap between the host's phonon bands, from 681 to 877 cm⁻¹", "motion": "It mainly stretches Si#3–N#2.", "shares_of_its_kinetic_energy": {"N#2": 0.46, "Si#3": 0.16, "O#8": 0.07, "Si#11": 0.05, "Si#10": 0.04, "O#7": 0.03, "O#6": 0.02}, "moves_for_a_longest_of_1": {"Si#1": "0.00 -0.05 -0.06", "N#2": "0.00 0.80 0.60", "Si#3": "0.00 -0.41 -0.06", "O#4": "0.16 -0.03 0.10", "O#5": "-0.16 -0.03 0.10", "O#6": "0.00 0.19 -0.08", "O#7": "0.00 0.24 0.04", "O#8": "0.00 0.29 -0.20", "Si#10": "0.00 -0.21 -0.02", "Si#11": "0.01 -0.22 0.06"}, "changes_of_bonds_with_those_moves": {"Si#1–O#4": 0.16, "Si#1–O#5": 0.15, "Si#1–O#6": 0.14, "Si#1–N#2": -1.06, "Si#1–O#8": 0.37, "N#2–Si#3": 1.36}, "direction_of_N#2's_move": "53° from the c axis", "isotopes_in_r²SCAN": [{"change": "¹⁵N in place of ¹⁴N at N#2", "wavenumber_cm⁻¹": 795, "shift_cm⁻¹": -16.2}, {"change": "³⁰Si in place of ²⁸Si at Si#3", "wavenumber_cm⁻¹": 807, "shift_cm⁻¹": -4.1}], "by_method_cm⁻¹": {"r²SCAN": 811, "PBEsol": 810, "RPBE": 824}, "methods'_range_as_%_of_their_mean": 1.7}, {"r²SCAN_wavenumber_cm⁻¹": 801, "degeneracy": 1, "lies": "in the gap between the host's phonon bands, from 681 to 877 cm⁻¹", "motion": "It's mostly a motion of other atoms, with under a tenth of its kinetic energy on Si#1 and N#2.", "shares_of_its_kinetic_energy": {"O#8": 0.29, "Si#11": 0.21, "O#4": 0.09, "O#5": 0.09, "N#2": 0.03, "O#6": 0.02}, "moves_for_a_longest_of_1": {"Si#1": "0.00 0.11 -0.02", "N#2": "0.00 -0.27 -0.23", "Si#3": "0.01 0.15 0.01", "O#4": "-0.49 -0.04 -0.28", "O#5": "0.48 -0.04 -0.28", "O#6": "0.00 0.26 -0.09", "O#7": "0.00 0.05 0.08", "O#8": "0.00 0.77 -0.63", "Si#10": "0.00 -0.14 0.09", "Si#11": "-0.01 -0.62 0.18", "O#12": "-0.05 0.00 0.03", "O#13": "0.06 0.00 0.03"}, "changes_of_bonds_with_those_moves": {"Si#1–O#4": -0.49, "Si#1–O#5": -0.48, "Si#1–O#7": 0.12, "Si#1–N#2": 0.44, "Si#1–O#8": 0.86, "Si#1–Si#10": 0.11, "N#2–Si#3": -0.48}, "isotopes_in_r²SCAN": [{"change": "¹⁵N in place of ¹⁴N at N#2", "no_value": "It then mixes with other modes, or no longer counts as local."}], "by_method_cm⁻¹": {"r²SCAN": 801, "PBEsol": 788, "RPBE": 800}, "methods'_range_as_%_of_their_mean": 1.6}, {"r²SCAN_wavenumber_cm⁻¹": 700, "degeneracy": 1, "lies": "in the gap between the host's phonon bands, from 681 to 877 cm⁻¹, but so near them that the longest longitudinal optical waves, which the cell lacks, may reach it", "motion": "It's mostly a motion of other atoms, with under a tenth of its kinetic energy on Si#1 and N#2.", "shares_of_its_kinetic_energy": {"Si#10": 0.24, "O#6": 0.15, "O#7": 0.12, "O#12": 0.1, "O#13": 0.1, "Si#1": 0.05, "O#5": 0.03, "O#4": 0.03}, "moves_for_a_longest_of_1": {"Si#1": "0.00 0.00 -0.42", "N#2": "0.00 -0.16 0.00", "Si#3": "-0.01 0.10 0.08", "O#4": "-0.12 0.02 0.41", "O#5": "0.12 0.02 0.41", "O#6": "0.00 -0.86 -0.50", "O#7": "0.00 0.80 -0.41", "O#8": "0.00 0.08 0.08", "Si#10": "0.00 0.01 0.96", "Si#11": "0.00 -0.07 0.06", "O#12": "-0.79 -0.01 -0.19", "O#13": "0.79 -0.01 -0.19"}, "changes_of_bonds_with_those_moves": {"Si#1–O#4": -0.13, "Si#1–O#5": -0.13, "Si#1–O#6": -0.61, "Si#1–O#7": -0.48, "Si#1–O#8": -0.13, "Si#1–Si#10": 1.38, "N#2–Si#3": -0.26}, "isotopes_in_r²SCAN": [{"change": "³⁰Si in place of ²⁸Si at Si#1", "wavenumber_cm⁻¹": 699, "shift_cm⁻¹": -1.1}], "by_method_cm⁻¹": {"r²SCAN": 700, "PBEsol": 674, "RPBE": 680}, "methods'_range_as_%_of_their_mean": 3.8}], "light_atoms_in_r²SCAN": [{"atom": "Si#1", "neighbours_Å": {"O#4": 1.808, "O#5": 1.809, "O#6": 1.859, "O#7": 1.888, "N#2": 1.922, "O#8": 2.013, "Si#10": 2.617}, "principal_axes": [{"axis": "-1.00 0.01 0.01", "force_constant_eV/Å²": 21.7, "own_wavenumber_cm⁻¹": 459, "quartiles_cm⁻¹": [330, 450, 540]}, {"axis": "0.01 0.46 0.89", "force_constant_eV/Å²": 21.0, "own_wavenumber_cm⁻¹": 452, "quartiles_cm⁻¹": [300, 430, 530]}, {"axis": "0.00 0.89 -0.46", "force_constant_eV/Å²": 11.6, "own_wavenumber_cm⁻¹": 335, "quartiles_cm⁻¹": [180, 250, 380]}]}, {"atom": "N#2", "neighbours_Å": {"Si#3": 1.774, "Si#1": 1.922, "Hf#9": 2.407}, "principal_axes": [{"axis": "0.00 -0.79 -0.62", "force_constant_eV/Å²": 31.0, "own_wavenumber_cm⁻¹": 776, "quartiles_cm⁻¹": [810, 810, 880]}, {"axis": "1.00 0.02 -0.02", "force_constant_eV/Å²": 9.15, "own_wavenumber_cm⁻¹": 421, "quartiles_cm⁻¹": [340, 420, 470]}, {"axis": "0.02 -0.62 0.79", "force_constant_eV/Å²": 8.79, "own_wavenumber_cm⁻¹": 413, "quartiles_cm⁻¹": [330, 390, 460]}]}], "bonds_by_method_Å": {"mean from Si#1 to O#4, O#5 and O#6": {"r²SCAN": 1.825, "PBEsol": 1.838, "RPBE": 1.838}, "N#2–Si#3": {"r²SCAN": 1.774, "PBEsol": 1.768, "RPBE": 1.764}}, "host_crystal": {"primitive_cell_Å": ["3.2906 3.2906 2.9854", "-3.2906 -3.2906 2.9854", "3.2906 -3.2906 -2.9854"], "supercell_matrices": {"180 sites": [[3, 1, 1], [-1, 0, 2], [-2, -3, -2]]}}, "run_times": ["r²SCAN relaxation, force constants and local modes, in VASP, in the small cell (96 atoms): 10,326 s on 32 vCPUs (Intel Xeon).", "r²SCAN relaxation, force constants and local modes, in VASP, in the main cell (180 atoms): 19,526 s on 32 vCPUs (Intel Xeon).", "r²SCAN relaxation and displacements, in VASP, in the small cell (96 atoms): 7,004 s on 16 vCPUs (AMD EPYC).", "PBEsol relaxation and displacements, in VASP, in the main cell (180 atoms): 4,610 s on 32 vCPUs (AMD EPYC).", "RPBE relaxation and displacements, in VASP, in the main cell (180 atoms): 4,630 s on 32 vCPUs (Intel Xeon).", "r²SCAN single point at another spin, in VASP, in the main cell, begun again by direct minimisation as density mixing had failed (180 atoms): 4,219 s on 32 vCPUs (Intel Xeon)."]}